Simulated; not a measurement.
{"formula": "La2Ni3P4", "space_group": "P-4m2", "property": "plasma frequency and Fermi velocity", "method": {"name": "r²SCAN", "program": "The DFT code and BoltzTraP2 26.3.1", "known_error": "In our tests on 28 metals, its plasma frequencies missed the measured ones by 13% in the median and were mostly too high, most of all in the magnets Fe and FeSn, at 1.7 and 2.6 times the measured."}, "notes": ["BoltzTraP2 interpolated the bands from 324 irreducible k-points. The sums over the Fermi surface are at 300 K, without spin–orbit coupling. The plasma frequency is Drude's, unscreened. All electrons are taken to have one mean free path λ, which isn't calculated. Correlations that make electrons heavier are left out."], "values": {"plasma_frequency_eV": 3.31, "rms_fermi_velocity_1e5_m_per_s": 4.22, "resistivity_times_mean_free_path_1e-16_ohm_m2": 20.2, "lowest_plasma_frequency_eV": 2.41, "highest_plasma_frequency_eV": 3.68, "resistivity_times_mean_free_path_along_best_axis_1e-16_ohm_m2": 16.9, "resistivity_times_mean_free_path_along_worst_axis_1e-16_ohm_m2": 33.5}, "structure": {"cell": {"a": 4.032, "c": 9.22}, "sites": [["La", "2g", 0, 0.5, 0.2659], ["Ni", "1a", 0, 0, 0], ["Ni", "1b", 0.5, 0.5, 0], ["Ni", "1c", 0.5, 0.5, 0.5], ["P", "2g", 0, 0.5, 0.6229], ["P", "2g", 0, 0.5, 0.8794]], "relaxed_in": "r²SCAN", "starting_structure": "a guess, made by putting other elements into another crystal's structure, and relaxing or resizing it with learned potentials"}, "ground_state": {"method": "r²SCAN", "program": "dft", "energy_above_hull_meV_per_atom": 20, "magnetic_order": "none"}, "notes_on_the_results": {"notes": ["The plasma frequency is 3.68 eV in the ab plane and 2.41 along c, with a root mean square of 3.31. On their own k-mesh, these sums have 0.39 states per eV and atom at the Fermi level.", "The resistivity times λ is 16.9 × 10⁻¹⁶ Ω m² in the ab plane and 33.5 along c, with a harmonic mean of 20.2."]}, "run_times": {"this_property": ["r²SCAN single point with band energies, 2 runs (9 atoms, 294 k-points): 20 s (bands at 60 k-points) and 30 s (bands at 135 k-points) on 4 vCPUs (AMD EPYC).", "r²SCAN single point with band energies, 3 runs (9 atoms, 294 k-points): from 15 s (bands at 324 k-points) to 23 s (bands at 320 k-points) on 16 vCPUs (AMD EPYC), summing to 59 s.", "BoltzTraP2, band interpolation and Boltzmann transport, 3 runs (9 atoms, 4 bands): from 4 s (60 irreducible k-points) to 4 s (324 irreducible k-points) on 4 vCPUs (AMD EPYC), summing to 12 s.", "Together these used 20 vCPU-minutes."]}}